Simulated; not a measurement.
{"material": "amorphous Ge₂₄Ga₁₃S₃₇.₈Te₂₅.₂", "family": "chalcogenide glasses", "design": {"Ge": 24, "As": 0, "Sb": 0, "Si": 0, "Ga": 13, "chalcogens": {"S": 60, "Te": 40}}, "nominal_atomic_percent": {"Ge": 24, "Ga": 13, "S": 37.8, "Te": 25.2}, "method": "One small cell of this glass, which a learned potential quenched from the melt. r²SCAN-D3 in the DFT code relaxed the atoms without spin, in a cell whose volume the potential had set, and HSE06 was run on the result. A gap lies between a cell's highest filled and lowest empty levels at Γ. The gap without tail states leaves about four orbitals per hundred atoms out of each band. The formation energy is from the elements' crystals, with no correction. The quench is many orders of magnitude faster than any real melt's, and the glass has no hydrogen or pores, so a deposited film may be denser or lighter. This composition may crystallise or unmix when it is really melted. In tests r²SCAN-D3 lowered the potential's resting cells by 20 to 75 meV/atom, so the potential's structures are approximate.", "check_against_measurements": "None of these values has been checked against measurements.", "atoms_in_the_cell": {"Ga": 10, "Ge": 19, "S": 30, "Te": 20}, "shows_crystalline_order": false, "formation_energy_ev_per_atom": -0.263, "r2scan_gap_ev": 0.889, "r2scan_gap_without_tail_states_ev": 1.561, "hse06_gap_ev": 1.318, "hse06_gap_without_tail_states_ev": 2.038, "relaxation": {"converged": true, "steps": 15, "energy_change_ev": -2.479, "largest_force_left_ev_per_angstrom": 0.048}, "structure_from_the_learned_potential": {"cubic_cell_side_angstrom": 13.106, "positions_angstrom": {"Ga": [[9.559, 5.382, 3.491], [1.649, 9.683, 4.503], [12.634, 6.372, 9.732], [4.428, 2.189, 2.346], [0.512, 8.088, 6.715], [11.661, 2.451, 10.614], [8.534, 0.325, 10.268], [1.218, 1.496, 12.936], [2.662, 12.158, 11.929], [11.151, 10.387, 4.945]], "Ge": [[6.622, 7.36, 8.718], [13.009, 6.26, 2.395], [7.146, 13.04, 7.036], [5.296, 11.218, 9.278], [0.573, 7.107, 12.399], [8.665, 8.008, 5.573], [3.001, 8.991, 0.949], [5.654, 5.529, 3.08], [10.186, 6.804, 7.087], [5.825, 1.598, 8.263], [12.018, 12.306, 11.384], [2.325, 5.776, 4.888], [9.1, 3.47, 8.337], [3.53, 2.475, 5.681], [0.494, 0.504, 3.168], [7.65, 2.999, 1.246], [11.398, 2.689, 1.868], [5.493, 4.29, 10.45], [1.709, 12.474, 6.374]], "S": [[10.886, 5.028, 1.644], [2.794, 1.238, 11.384], [12.639, 8.628, 4.626], [9.266, 10.059, 6.155], [4.825, 6.277, 9.412], [2.123, 1.675, 1.935], [4.201, 4.347, 1.835], [7.674, 3.944, 3.328], [5.588, 11.393, 7.039], [3.65, 1.81, 7.835], [8.952, 12.538, 8.258], [6.084, 1.451, 0.967], [4.2, 4.621, 5.53], [6.658, 3.678, 8.348], [8.942, 7.564, 3.393], [11.603, 6.622, 11.755], [1.621, 7.006, 10.459], [9.319, 2.508, 10.615], [1.487, 6.081, 6.902], [0.843, 4.571, 3.746], [1.347, 5.601, 0.695], [1.995, 11.883, 4.022], [12.536, 2.897, 12.689], [12.452, 0.517, 9.722], [2.146, 9.653, 6.749], [11.872, 8.059, 8.207], [0.422, 12.327, 13.049], [9.445, 1.704, 1.066], [0.82, 9.086, 0.333], [4.835, 1.271, 4.387]], "Te": [[12.096, 12.104, 6.675], [0.962, 1.999, 5.516], [2.799, 10.654, 9.846], [10.8, 1.225, 5.316], [12.639, 3.982, 8.751], [4.337, 7.35, 12.527], [9.54, 11.958, 12.224], [3.302, 7.972, 3.464], [8.117, 0.481, 4.595], [10.876, 4.76, 5.664], [7.043, 9.487, 10.167], [7.656, 4.895, 12.456], [10.76, 11.193, 2.53], [8.934, 6.12, 9.286], [6.688, 7.209, 0.823], [6.19, 7.644, 6.184], [11.131, 10.01, 10.797], [8.054, 11.32, 2.848], [5.927, 0.441, 10.671], [4.213, 11.3, 0.716]]}}, "structure_relaxed_by_dft": {"cubic_cell_side_angstrom": 13.106, "positions_angstrom": {"Ga": [[9.674, 5.311, 3.412], [1.556, 9.781, 4.623], [12.644, 6.296, 9.607], [4.445, 2.48, 2.301], [0.249, 8.048, 6.546], [11.698, 2.298, 10.642], [8.563, 0.307, 10.274], [1.239, 1.517, 12.968], [2.752, 12.199, 12.025], [10.865, 10.302, 4.772]], "Ge": [[6.741, 7.185, 8.846], [0.001, 6.393, 1.926], [7.114, 13.079, 7.054], [5.419, 11.09, 9.301], [0.896, 7.137, 12.036], [8.603, 7.909, 5.634], [3.155, 9.07, 0.885], [5.876, 5.727, 3.228], [10.081, 6.549, 7.031], [5.775, 1.591, 8.319], [12.035, 12.136, 11.531], [2.158, 5.781, 4.638], [9.167, 3.295, 8.448], [3.472, 2.515, 5.676], [0.676, 0.461, 3.269], [7.652, 3.06, 1.097], [11.479, 2.738, 1.77], [5.472, 4.171, 10.826], [1.542, 12.437, 6.602]], "S": [[10.896, 5.022, 1.51], [2.762, 1.261, 11.402], [12.564, 8.689, 4.452], [9.062, 9.975, 6.114], [5.002, 6.225, 9.794], [2.172, 1.784, 1.938], [4.448, 4.675, 1.812], [7.664, 4.086, 3.164], [5.539, 11.451, 7.075], [3.63, 1.937, 7.857], [8.926, 12.605, 8.243], [6.059, 1.495, 1.027], [4.018, 4.672, 5.339], [6.693, 3.557, 8.714], [9.139, 7.501, 3.521], [11.795, 6.929, 11.629], [1.669, 6.976, 9.983], [9.372, 2.426, 10.69], [1.373, 6.121, 6.653], [0.775, 4.707, 3.362], [1.564, 5.63, 0.339], [2.184, 11.936, 4.322], [12.57, 2.891, 12.663], [12.391, 0.294, 9.799], [1.807, 9.648, 6.874], [11.668, 7.869, 8.054], [0.48, 12.346, 0.025], [9.425, 1.729, 1.265], [1.138, 9.145, 13.044], [4.807, 1.405, 4.336]], "Te": [[11.912, 11.968, 6.524], [0.919, 2.008, 5.532], [3.03, 10.485, 10.067], [10.631, 1.265, 5.643], [12.428, 3.875, 8.729], [4.945, 7.913, 12.57], [9.526, 12.173, 12.362], [3.225, 8.063, 3.498], [8.099, 0.668, 4.74], [10.955, 4.633, 5.558], [7.407, 9.488, 9.92], [7.56, 4.969, 12.435], [10.184, 10.885, 2.359], [9.065, 5.937, 9.393], [7.022, 7.975, 1.272], [6.257, 7.112, 6.3], [10.9, 9.83, 11.431], [7.453, 10.656, 2.317], [5.915, 0.288, 10.642], [3.862, 11.532, 1.219]]}}, "run_times": ["a learned potential's quench at 0.5 K/ps in LAMMPS, 4 melts to a run, 4 runs (400 to 401 atoms): 5,270 to 5,326 s each on 4 vCPUs (AMD EPYC).", "a learned potential's quench of 6 small cells in LAMMPS (79 atoms): 298 s on 4 vCPUs (Intel Xeon).", "r²SCAN-D3 relaxation, 6 runs (79 to 81 atoms): 78 to 659 s each on 16 vCPUs (AMD EPYC, Intel Xeon).", "r²SCAN-D3 single point, 6 runs (79 to 81 atoms): 8 to 22 s each on 16 vCPUs (AMD EPYC, Intel Xeon).", "HSE06 single point, 6 runs (79 to 81 atoms): 25 to 54 s each on 16 vCPUs (AMD EPYC, Intel Xeon)."]}